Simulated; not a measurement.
{"film": "amorphous In–Ga oxide (In:Ga = 1:5)", "defect": "one added Cl", "series": "Added Cl atoms in amorphous In–Ga oxide (In:Ga = 1:5), from site to site", "method": "Plane-wave PAW DFT in our DFT code, at the one k-point (¼, ¼, ¼) and at the film's own fixed lattice. r²SCAN found the structures, with the middle of a smooth cutoff at 330 eV in the searches and then at 540 eV. HSE06, DD-PBE0 and HISS are single points at those structures, at 510 eV. DD-PBE0 has 1/ε∞ = 0.298 of exact exchange, by the film's calculated ε∞, and HISS is a double range-separated hybrid. An even number of electrons was relaxed without spin, and then tested for a lower magnetic state in r²SCAN, but not in the hybrids. \"HSE06, relaxed\" is no single point, but has each structure converged again in HSE06. At each charge DFT relaxed starting structures about the site. Where a first round of those gave a form of the wanted sort, with an even number of electrons, a learned potential proposed more. The lowest form of that sort was taken, which needn't be the lowest in the cell. Where hops were searched, it then settled, step by step, into any lower minimum that it reaches with its charge kept, either over less than 0.2 eV or, if that minimum is no hop away, by a way no higher than its lowest hop. The film wasn't annealed about it. Only the ion Cl⁻ was searched, between the film's atoms or in the place of an O that it pushes out. The first starts lay within about 3.5 Å of the chosen O, and were followed wherever they relaxed to. A hop moves the defect by over 1.5 Å, or changes which anions are bonded to each other. It keeps its charge all the way, and in r²SCAN has a barrier back of at least 0.15 eV. Ways on which the charge leaves for a band weren't aimed at, and don't count. A move of under 2.5 Å counts only if the ion both loses a metal and gains one. Changing places with an O was hardly searched. A hop may only cross the void that it's in, and leaving that can take several times as much, so the lowest doesn't show how mobile it is. A hop's barrier is r²SCAN's highest saddle over the start, with no zero-point energy or correction for images. Where it has several, those within 0.1 eV of that one were tested too, and some lower ones, as where its prefactor is large. Its rate adds the waiting time over any of them that lengthens the wait by a quarter or more in some method. An untested one may still be the slowest. A rate is along that one way, and counts no time in any minimum but the start. A hop's end may fall further. A single hop may be undone, so these aren't the activation energies of diffusion. Climbing-image nudged elastic bands (NEBs) ran towards the likeliest neighbouring minima. A saddle was sought at each hump, and any that converged was relaxed down both sides, until saddles, or NEBs with no hump, joined the two ends, or a few rounds had run. The lowest hops found are given, with each sort of end in turn. Rates are from harmonic transition-state theory with quantum modes and no thermal expansion, times Skodje and Truhlar's tunnelling factor for a parabolic barrier. A prefactor is one saddle's rate divided by exp(−barrier/kT), so it includes the zero-point energy, which the barrier leaves out. Every method's rate has r²SCAN's prefactor, in which any other mode within 15 cm⁻¹ of zero counts as 15. The modes are the whole cell's, at the lower cutoff. Structures and charges are r²SCAN's. A way that was still unjoined after a few rounds of NEBs was dropped, unless those put it under every joined hop, in which case more were run. In, Ga and Zn count as bonded to O, F or N within 2.65, 2.35 and 2.5 Å, and to Cl within 0.35 more. Two anions are bonded within 2.1 Å, or 2.3 with Cl. A metal's count of O leaves out an added O₂. Its bond to O is broken or made if it passes that length by 0.15 Å on both sides.", "film's_making": "The film is modelled by 8 cubic, periodic and stoichiometric cells of 180 atoms, with no surface and no hydrogen of their own. A learned potential cooled each from a melt, at 10 K/ps from 1,900 to 700 K, at no pressure. r²SCAN relaxed the cells to zero pressure, though a cube keeps a shear stress of about 1 GPa, and aged them: it put a vacancy (neutral, and +2) or a proton at each O, or a hydride beside each metal atom, relaxed, undid that and relaxed again, and kept any form that was over 0.04 eV lower with no O–O or metal–metal bond. A wider search can still find lower ones. A sputtered or ALD film isn't made so, and its structure may differ.", "known_errors": "At 14 sites of seven such defects in two compositions, r²SCAN's search was repeated with about twice the starts and paths. Two, of F and Cl in an O's place, found lower starts and hadn't ended. Of the others' 14 lowest barriers, eight stayed within 0.05 eV, and six fell, by 3 to 23%, so a lower hop is often missed. Converged again in cells four times as large, in r²SCAN at the lower cutoff, 13 barriers moved by 0.06 eV (root mean square; 4% of their mean), and one of them by about 20%. Another, which moves 26 atoms, didn't converge there. At the same structures, 94 r²SCAN barriers, none of them O₂'s, differed in VASP by 0.05 eV (root mean square; 4% of their mean), and the oxide ion's by 9%. Against the RPA at the same structures, 131 barriers of F, Cl, N₂ and the oxide ion differed by 8% in r²SCAN, 4% in HSE06, 5% in DD-PBE0 and 14% in HISS (root mean squares, over their mean of 1.3 eV). These defects' prefactors weren't tested, and nor was the harmonic approximation.", "lab_check": "We know of no measured barrier or rate that is surely this defect's, so these values are unchecked.", "cell": {"atoms": "In12 Ga60 O108", "side_Å": 13.13, "film's_density_g/cm³": 5.5}, "site": "cell 6, site 101, an O that was chosen at random, apart from its cell's others", "charges": [{"charge": "−1", "start": {"it_is": "a chloride ion", "its_anions": [{"atom": "Cl", "its_metals_(and_how_many_O_each_has)": "Ga at 2.38 Å (4 O), Ga at 2.56 Å (4 O)", "Bader_charge_e": -0.66}]}, "search": "21 relaxations at neighbouring places, 31 NEBs and 27 saddles, some of which may be the same", "hops": [{"hop": "Cl moves to another place", "its_move_Å": 3.3, "its_metals": {"kept": "none", "lost": "Ga2", "gained": "InGa"}, "saddles_on_the_way": 2, "film's_change": {"furthest_move": "Cl by 3.30 Å", "move_over_0.5_Å": "1 Cl and 4 O", "bonds_broken": "1 In–O and 1 Ga–O", "bonds_made": "1 In–O and 1 Ga–O"}, "saddle": {"its_unstable_mode_moves_most": "Cl", "its_anions": [{"atom": "Cl", "its_metals_(and_how_many_O_each_has)": "Ga at 2.27 Å (4 O)", "Bader_charge_e": -0.68}], "atoms_within_3.5_Å_of_the_moving_Cl_xyz": "Cl 0.00 0.00 0.00; Ga 0.55 1.92 -1.08; O 0.44 -2.05 1.82; O 0.82 0.67 -2.58; Ga 1.54 -1.08 -2.23; O 0.18 2.84 0.66; O -1.21 0.42 2.73; O 2.00 -2.34 -0.89; Ga -0.83 2.17 2.23; Ga -0.82 -2.99 0.90; In 2.43 -2.10 1.17; Ga -0.09 -0.98 3.30; O -0.92 2.78 -1.84; O -3.04 0.73 -1.51", "imaginary_wavenumber_cm⁻¹": 33}, "end": {"it_is": "a chloride ion", "its_anions": [{"atom": "Cl", "its_metals_(and_how_many_O_each_has)": "Ga at 2.47 Å (4 O), In at 2.95 Å (5 O)", "Bader_charge_e": -0.72}]}, "end_over_the_start_eV": {"r²SCAN": 0.06, "HSE06": 0.08, "DD-PBE0": 0.07, "HISS": 0.08}, "barrier_eV": {"r²SCAN": 0.43, "HSE06": 0.43, "DD-PBE0": 0.42, "HISS": 0.43, "HSE06, relaxed": 0.43}, "barrier's_range_across_methods": {"eV": 0.01, "percent_of_their_mean": 3}, "zero-point_change_eV": 0.01, "rates": {"100 °C": {"prefactor_THz": 5.2, "log10_of_the_rate_per_second": {"r²SCAN": 6.9, "HSE06": 6.9, "DD-PBE0": 7.0, "HISS": 6.9, "HSE06, relaxed": 6.8}, "range_in_decades": 0.2}, "250 °C": {"prefactor_THz": 5.6, "log10_of_the_rate_per_second": {"r²SCAN": 8.6, "HSE06": 8.6, "DD-PBE0": 8.7, "HISS": 8.6, "HSE06, relaxed": 8.6}, "range_in_decades": 0.1}, "400 °C": {"prefactor_THz": 5.8, "log10_of_the_rate_per_second": {"r²SCAN": 9.5, "HSE06": 9.5, "DD-PBE0": 9.6, "HISS": 9.5, "HSE06, relaxed": 9.5}, "range_in_decades": 0.1}}, "notes": ["At the end, relaxing in HSE06 led to another structure, with a move of 0.6 Å, so that has no value."]}, {"hop": "Cl moves to another place", "its_move_Å": 2.0, "its_metals": {"kept": "none", "lost": "Ga2", "gained": "InGa"}, "saddles_on_the_way": 2, "at_the_highest": "a rearrangement on the way", "film's_change": {"furthest_move": "Cl by 2.00 Å", "move_over_0.5_Å": "1 Cl, 5 O and 2 Ga", "bonds_broken": "2 Ga–O", "bonds_made": "2 Ga–O"}, "saddle": {"its_unstable_mode_moves_most": "O", "its_anions": [{"atom": "Cl", "its_metals_(and_how_many_O_each_has)": "Ga at 2.44 Å (4 O), Ga at 2.60 Å (4 O)", "Bader_charge_e": -0.69}], "moving_O's_metals": "Ga at 1.80 Å (4 O), In at 2.01 Å (5 O), Ga at 2.31 Å (6 O)", "atoms_within_3.5_Å_of_the_moving_O_xyz": "O 0.00 0.00 0.00; Ga -1.49 -0.15 -1.00; In 1.79 0.78 -0.50; Ga 0.46 -2.26 -0.08; O -1.35 -2.03 -0.39; O 1.55 1.20 1.70; Ga -0.47 1.90 1.90; O 0.95 -1.96 1.74; O 2.39 -1.36 -0.65; O -1.58 0.53 2.42; O 1.47 0.55 -2.56; Cl -1.12 2.08 -1.92; O -3.08 0.24 -0.09; O -1.74 -0.76 -2.74; O 0.60 -2.79 -2.01", "imaginary_wavenumber_cm⁻¹": 164}, "end": {"it_is": "a chloride ion", "its_anions": [{"atom": "Cl", "its_metals_(and_how_many_O_each_has)": "Ga at 2.36 Å (3 O), In at 2.57 Å (5 O)", "Bader_charge_e": -0.65}]}, "end_over_the_start_eV": {"r²SCAN": 0.96, "HSE06": 0.86, "DD-PBE0": 0.83, "HISS": 0.79, "HSE06, relaxed": 0.86}, "barrier_eV": {"r²SCAN": 1.29, "HSE06": 1.41, "DD-PBE0": 1.48, "HISS": 1.66, "HSE06, relaxed": 1.41}, "barrier's_range_across_methods": {"eV": 0.38, "percent_of_their_mean": 26}, "zero-point_change_eV": -0.06, "rates": {"100 °C": {"prefactor_THz": 180.0, "log10_of_the_rate_per_second": {"r²SCAN": -3.1, "HSE06": -4.9, "DD-PBE0": -5.8, "HISS": -8.2, "HSE06, relaxed": -4.8}, "range_in_decades": 5.1}, "250 °C": {"prefactor_THz": 150.0, "log10_of_the_rate_per_second": {"r²SCAN": 1.8, "HSE06": 0.5, "DD-PBE0": -0.1, "HISS": -1.9, "HSE06, relaxed": 0.6}, "range_in_decades": 3.6}, "400 °C": {"prefactor_THz": 140.0, "log10_of_the_rate_per_second": {"r²SCAN": 4.5, "HSE06": 3.5, "DD-PBE0": 3.0, "HISS": 1.7, "HSE06, relaxed": 3.6}, "range_in_decades": 2.8}}}], "barriers_of_the_other_hops_that_were_found,_in_r²SCAN_at_the_lower_cutoff_eV": [1.4, 1.75, 2.81]}], "note_on_the_runs": "A run of rough relaxations has up to four, with the time of all and the steps of the longest.", "run_times": ["rough r²SCAN relaxations of a search, in our DFT code, 6 runs (181 atoms): 182 to 1,539 s each on 4 vCPUs (AMD EPYC, Intel Xeon).", "rough r²SCAN bands, with their saddles and descents, in our DFT code, 31 runs (181 atoms): 358 to 4,886 s each on 4 vCPUs (AMD EPYC, AMD EPYC 9755, Intel Xeon).", "r²SCAN saddle search and single point, in our DFT code, 2 runs (181 atoms): 353 to 770 s each on 8 vCPUs (Intel Xeon).", "single points in HSE06, DD-PBE0, HISS, with the search for lower states, in our DFT code, 4 runs (181 atoms): 40 to 41 s each on one H100.", "HSE06 saddle search and single point, in our DFT code, 2 runs (181 atoms): 26 to 33 s each on one H100.", "r²SCAN relaxation and single point, in our DFT code, 2 runs (181 atoms): 551 s each on 8 vCPUs (Intel Xeon).", "HSE06 relaxation and single point, in our DFT code, 2 runs (181 atoms): 23 to 25 s each on one H100.", "the whole cell's rough r²SCAN force constants, by finite differences, in our DFT code, 4 runs (181 atoms): 191 to 228 s each on one H100.", "single points in r²SCAN, HSE06, DD-PBE0, HISS, with the search for lower states, in our DFT code, 2 runs (181 atoms): 48 to 57 s each on one H100."]}